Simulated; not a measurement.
{"formula": "La11Ag4Al9", "space_group": "Cmmm", "property": "magnetic ground state among collinear orders", "method": {"name": "r²SCAN", "program": "dft", "known_error": "On metals with no moment on V to Ni or in an f shell in our tests, it told rightly whether a magnet has a net moment or is an antiferromagnet in 4 of 7, gave moments to 7 of 18 that have no magnetic order, and made weak magnets' moments several times too large. Its competing phases and elements may have used any of our builds. Put on one zero, their energies agreed within 0.13 meV per atom in nine of ten, but about one magnetic run in fifty ended in another state."}, "structure": {"cell": {"a": 14.794, "b": 22.253, "c": 3.893}, "sites": [["La", "2a", 0, 0, 0], ["La", "4g", 0.3011, 0, 0], ["La", "4i", 0, 0.1601, 0], ["La", "4i", 0, 0.3677, 0], ["La", "8p", 0.2282, 0.1799, 0], ["Ag", "8q", 0.1573, 0.3968, 0.5], ["Al", "2c", 0.5, 0, 0.5], ["Al", "8q", 0.0977, 0.2682, 0.5], ["Al", "8q", 0.1491, 0.0694, 0.5]], "relaxed_in": "r²SCAN", "starting_structure": "a guess, made by putting other elements into a known structure and scaling its cell"}, "values": {"magnetic_order": "none", "kind_of_order_is_decided_in_this_method": true, "net_moment_μB_per_formula_unit": 0.0}, "ground_state": {"method": "r²SCAN", "program": "dft", "energy_above_hull_meV_per_atom": 71}, "notes_on_the_results": {"notes": ["No lower state came from starting with parallel spins."]}}